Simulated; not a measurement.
{"solid": "NbBr5", "about": "A crystal that was tested as a rival to conductors in their atomic layer deposition. It may be unstable, or no solid at these temperatures. It was relaxed from 2 structures of databases, of which the lowest goes on, with no shaking. No other forms were searched, so this needn't be the lowest or the usual one.", "method": "Plane-wave PAW DFT, with no Hubbard U or spin–orbit coupling. rev-vdW-DF2 made the structures, and the other functionals are single points on those. Each energy had a search for lower electronic states, and is extrapolated to no smearing. optB88-vdW is close kin to rev-vdW-DF2, so their agreement shows little, and RPBE has no dispersion, which leaves layered and molecular crystals strained or unbound. Every functional's thermal terms come from rev-vdW-DF2's harmonic phonons (by phonopy), at a fixed volume, with no electronic, magnetic or configurational entropy. Melting, sublimation and other changes of phase are ignored.", "lab_check": "This sort of solid hasn't been checked against measurements here.", "formation_in_eV_an_atom": {"from": "solid Nb and Br₂ as an ideal gas at 1 bar", "static_energy": {"rev-vdW-DF2": -1.138, "r²SCAN+rVV10": -1.267, "optB88-vdW": -1.219, "RPBE": -0.859}, "agreement_on_that": "The methods agree on the sign, and range over 0.41 eV an atom, or 36% of their mean.", "enthalpy_at_298_K": {"rev-vdW-DF2": -1.121, "r²SCAN+rVV10": -1.25, "optB88-vdW": -1.202, "RPBE": -0.843}, "free_energy_at_200_°C": {"rev-vdW-DF2": -0.814, "r²SCAN+rVV10": -0.943, "optB88-vdW": -0.895, "RPBE": -0.536}, "free_energy_at_300_°C": {"rev-vdW-DF2": -0.752, "r²SCAN+rVV10": -0.881, "optB88-vdW": -0.833, "RPBE": -0.473}, "free_energy_at_400_°C": {"rev-vdW-DF2": -0.69, "r²SCAN+rVV10": -0.819, "optB88-vdW": -0.771, "RPBE": -0.412}}, "in_rev-vdW-DF2": {"space_group": "Pnma (62)", "volume_in_Å³_an_atom": 31.3, "shortest_distances_in_Å": {"Br–Nb": 2.435}, "structure": {"cell": {"a_Å": 13.011, "b_Å": 18.787, "c_Å": 6.146, "alpha": 90.0, "beta": 90.0, "gamma": 90.0}, "fractional_positions": "Nb 0.1251 0.1390 0.9969; Nb 0.3749 0.8610 0.4969; Nb 0.6251 0.3610 0.5031; Nb 0.8749 0.6390 0.0031; Nb 0.8749 0.8610 0.0031; Nb 0.6251 0.1390 0.5031; Nb 0.3749 0.6390 0.4969; Nb 0.1251 0.3610 0.9969; Br 0.7092 0.0572 0.2527; Br 0.7908 0.9428 0.7527; Br 0.2092 0.4428 0.2473; Br 0.2908 0.5572 0.7473; Br 0.2908 0.9428 0.7473; Br 0.2092 0.0572 0.2473; Br 0.7908 0.5572 0.7527; Br 0.7092 0.4428 0.2527; Br 0.2034 0.2500 0.2289; Br 0.2966 0.7500 0.7289; Br 0.7034 0.2500 0.2711; Br 0.7966 0.7500 0.7711; Br 0.0470 0.2500 0.7651; Br 0.4530 0.7500 0.2651; Br 0.5470 0.2500 0.7349; Br 0.9530 0.7500 0.2349; Br 0.9700 0.3481 0.2310; Br 0.5300 0.6519 0.7310; Br 0.4700 0.1519 0.2690; Br 0.0300 0.8481 0.7690; Br 0.0300 0.6519 0.7690; Br 0.4700 0.3481 0.2690; Br 0.5300 0.8481 0.7310; Br 0.9700 0.1519 0.2310; Br 0.2195 0.6519 0.2635; Br 0.2805 0.3481 0.7635; Br 0.7195 0.8481 0.2365; Br 0.7805 0.1519 0.7365; Br 0.7805 0.3481 0.7365; Br 0.7195 0.6519 0.2365; Br 0.2805 0.1519 0.7635; Br 0.2195 0.8481 0.2635; Br 0.0409 0.4425 0.7458; Br 0.4591 0.5575 0.2458; Br 0.5409 0.0575 0.7542; Br 0.9591 0.9425 0.2542; Br 0.9591 0.5575 0.2542; Br 0.5409 0.4425 0.7542; Br 0.4591 0.9425 0.2458; Br 0.0409 0.0575 0.7458"}, "other_forms": [{"space_group": "P-1 (2)", "higher_by_eV_an_atom": 0.001}], "phonons": {"atoms_in_the_supercell": 96, "highest_in_cm⁻¹_with_no_LO–TO_splitting": 296, "zero_point_energy_in_eV_an_atom": 0.022, "entropy_at_298_K_in_J/K_a_mole_of_formula_units": 272.5}}, "Kohn–Sham_gap_in_eV_on_the_k-mesh,_which_can_miss_the_band_edges_or_a_crossing": {"rev-vdW-DF2": 1.43, "r²SCAN+rVV10": 1.69, "optB88-vdW": 1.44, "RPBE": 1.5}, "run_times": ["rev-vdW-DF2 relaxation of a crystal, 2 runs (12 to 48 atoms): 13 to 38 s each on 16 vCPUs (AMD EPYC).", "rev-vdW-DF2 single point, with a search for lower electronic states, 2 runs (12 to 48 atoms): 21 to 54 s each on 16 vCPUs (AMD EPYC).", "r²SCAN+rVV10 single point, with a search for lower electronic states (48 atoms): 57 s on 16 vCPUs (AMD EPYC).", "optB88-vdW single point, with a search for lower electronic states (48 atoms): 40 s on 16 vCPUs (AMD EPYC).", "RPBE single point, with a search for lower electronic states (48 atoms): 30 s on 16 vCPUs (AMD EPYC).", "rev-vdW-DF2 forces for phonopy's finite displacements, in the DFT code (96 atoms): 271 s on 16 vCPUs (AMD EPYC)."]}